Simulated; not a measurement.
{"material": "P6/mmm NbAu₂(10-10) on Cmce LaOS(110)", "family": "metals on semiconductors and insulators", "design": {"substrate": "LaOS", "film": "NbAu2", "fit": 1}, "method": "One abrupt interface between two stoichiometric slabs in vacuum, at 0 K, with the film strained to the substrate. Indices are on the axes of each space group's standard setting. Each crystal was relaxed beforehand in r²SCAN+rVV10 in VASP. The learned potential PET-MAD ranked its faces and endings, and with D3 chose the arrangement, and but for magnetic metals and some other magnets set the film's thinning and inner displacements and each slab's far face, which DFT holds as they are. r²SCAN+rVV10 in our DFT code (PAW, 480 eV, dipole correction) relaxed up to 6 Å on each side of the interface, and the same atoms of each slab alone, for up to three pairs of endings. The values are those of the pair with the highest work of separation less the cost of its two cuts, which is the potential's less what the bare slabs gain in DFT. Band edges are those of the unstrained bulk crystals in HSE06, plus any spin–orbit shift from r²SCAN in VASP, lined up by the atoms' potentials in each slab's middle, and followed to the interface along any field there.", "check_against_measurements": {"summary": "The barriers were compared with published measurements on 249 pairs, whatever face was measured and with a pair's two barriers related by its measured gap, and were 0.45 eV off for electrons and 0.53 for holes (root mean square), with the largest misses on wide gaps. Their differences between two substrates under one metal beat predicting none, though for electrons only narrowly without the gaps of over 5 eV, but those between two metals on one substrate didn't: they were 0.44 eV off against 0.38, though 70% of those measured at 0.2 eV or more had the right sign. The works were compared with those of 62 pairs, mostly from liquid drops on ceramics or glass and then raised by 28% (the median by which the solid metals' calculated surface energies exceed their liquids' measured surface tensions), and were 0.76 J/m² too high on average, most of all on nitrides, SiC and diamond, and their differences were worse than predicting none (1.04 against 0.54 J/m²). The dipole is unchecked. Where two metals' barriers were calculated to differ by 0.65 eV or more, the measured difference was typically a third of that, so a ranking of metals is the calculation's, and may not hold in real contacts. The 25 electron barriers that were calculated at 0.6 eV or less, with 1.5 eV or more for holes, were 0.5 eV too low on average. About a fifth of the library was added after this comparison: most of its magnets, ordered alloys and semimetals, every crystal of over 24 atoms, and those with Pr, Nd or a noble gas. Eleven electron barriers with those metals, seven of them Cr's, were then 0.77 eV off, or 0.43 without Cr on BN, which was 2.2 eV too low. Three more were stopped unfinished.", "properties": {"electron barrier": {"bar": "missed, with an error in a change of substrate of 0.63 eV, against a bar of 0.40 and 1.31 for predicting no change", "least_change_taken_as_resolved": "0.65 eV"}, "hole barrier": {"bar": "missed, with an error in a change of substrate of 0.80 eV, against a bar of 0.40 and 1.71 for predicting no change", "least_change_taken_as_resolved": "0.8 eV"}}, "failed": {"a barrier's change between two metals on one substrate": "an error of 0.44 eV, against a bar of 0.40 and 0.38 for predicting no change", "work of separation": "an error in a change of 1.04 J/m², against a bar of 0.45 and 0.54 for predicting no change"}}, "known_limit": "Against measurements of liquid metals on crystals with a gap, this method's works of separation did worse than predicting no change. They are those of ideal, clean faces, and can be many times the measured ones, above all on diamond, SiC and nitrides. Our DFT code often warns that a k-mesh, which is shifted off Γ, lacks the crystal's symmetry. For 107 bulk crystals with that warning, the HSE06 gaps were within 0.1 eV of VASP's. Its effect on the slabs is untested.", "warnings": ["Nothing tests how far the two crystals would react in time, or whether this interface could be grown. Other faces, endings or oxygen contents can give very different values."], "caution": "Some of these results are doubtful; see the notes after them.", "substrate": {"formula": "LaOS", "space_group": "Cmce", "lattice_lengths_A": [13.189, 5.927, 5.923], "face": "(110)", "cells_in_the_ending": 1, "outer_planes_before_relaxing": "LaS, O₂ at 0.9 Å, LaS at 1.6 Å, LaS at 2.8 Å", "on_the_relaxed_bare_face": "each element's outermost atom lies at a depth of 0.0 Å for S, 0.3 Å for La and 1.0 Å for O", "hse06_gap_eV": 2.51, "r2scan_rvv10_gap_without_spin_orbit_coupling_eV": 1.82, "spin_orbit_coupling_included": true, "bare_ionisation_energy_eV": 3.76, "bare_electron_affinity_eV": 1.25}, "film": {"formula": "NbAu2", "space_group": "P6/mmm", "lattice_lengths_A": [4.65, 4.65, 2.733], "face": "(10-10)", "cells_in_the_ending": 1, "outer_planes_before_relaxing": "Nb, Au at 1.3 Å, Au at 2.7 Å", "on_the_relaxed_bare_face": "each element's outermost atom lies at a depth of 0.0 Å for Nb and 0.9 Å for Au", "note": "The lattice lengths are the unstrained crystal's, and the bare levels the strained film's.", "bare_work_function_eV": 4.1}, "fit": "7 cells of NbAu₂(10-10) on 2 of LaOS(110), with [2-423] along [1-12], in 85.6 Å² and 147 atoms; the film is strained by +0.2% and −4.0% in the plane and +2.6% along its normal", "values": {"electron_barrier_eV": 1.03, "hole_barrier_eV": 1.48, "work_of_separation_J_per_m2": 2.66, "shortest_distance_across_A": 1.91, "interface_dipole_eV": 1.82}, "standard_errors": {}, "definitions": {"electron_barrier_eV": "The substrate's conduction edge less the Fermi level.", "hole_barrier_eV": "The Fermi level less the substrate's valence edge.", "work_of_separation_J_per_m2": "The energy to part the interface into two relaxed slabs, with the film still strained.", "shortest_distance_across_A": "The shortest distance between an atom of the substrate and one of the film.", "interface_dipole_eV": "How far joining raises the film's levels against the substrate's, from where a common vacuum level puts them."}, "search": ["the learned potential PET-MAD, with D3's dispersion, relaxed 48 placings of 3 pairs of endings, and has a work of separation of 2.69 J/m² for this one", "LaOS ends, before relaxing and in one cell of its face, in LaS, O₂ at 0.9 Å, LaS at 1.6 Å, LaS at 2.8 Å", "NbAu₂ ends, before relaxing and in one cell of its face, in Nb, Au at 1.3 Å, Au at 2.7 Å"], "other_endings": ["in the same DFT with NbAu₂ ending in Au, Nb at 1.3 Å, Au at 2.7 Å, which ranks 0.38 J/m² behind: electron barrier 2.23 eV, hole barrier 0.28 eV, dipole +1.99 eV and work of separation 1.91 J/m², with a bare work function of 5.47 eV for NbAu₂ and Nb–S nearest across (its joined cell's furthest atom, of S, moved 4.88 Å; less sure, for charge in r²SCAN's own bands, a rearranged joined cell and the start of a reaction or of mixing)"], "bonding": "shortest distance across 1.91 Å (Nb–O, the film's atom first); contacts within 1.17 times their covalent radii and 0.7 Å of both atoms' shortest: Nb–O 3.5 per nm² at 1.91–2.03 Å, Nb–S 10.5 per nm² at 2.42–2.73 Å, Au–S 1.2 per nm² at 2.48 Å, Au–La 3.5 per nm² at 3.07–3.51 Å, Nb–La 1.2 per nm² at 3.12 Å", "structure": {"cell_A": [[5.923, 7.23, 0.0], [-5.923, 7.23, 0.0], [0.0, 0.0, 44.8]], "symbols": "La S O O S La La S O O S La La S O O S La La S O O S La La S O O S La La S O O S La La S O O S La La S O O S La La S O O S La La S O O S La La S O O S La La S O O S La La S O O S La La S O O S La Au Au Nb Au Au Nb Au Au Nb Au Au Nb Au Au Nb Au Au Nb Au Au Nb Au Au Nb Au Au Nb Au Au Nb Au Au Nb Au Au Nb Au Au Nb Au Au Nb Au Au Nb Au Au Nb Au Au Nb Au Au Nb Au Au Nb Au Au Nb Au Au Nb", "substrate_atoms": 84, "positions_from_the_learned_potential_A": [[0.01, 5.3, 7.54], [-2.09, 7.49, 7.2], [-1.38, 11.05, 8.19], [1.36, 3.75, 8.26], [2.32, 7.08, 8.63], [-0.04, 2.02, 8.96], [2.95, 4.14, 9.88], [5.21, 6.43, 10.13], [-1.49, 9.69, 10.75], [1.47, 2.42, 10.82], [0.78, 5.77, 11.47], [-2.97, 8.01, 11.65], [-0.0, 2.92, 12.61], [3.7, 5.16, 12.8], [-1.48, 8.49, 13.45], [-4.44, 8.46, 13.51], [2.22, 4.56, 14.15], [-0.0, 6.79, 14.35], [-2.96, 8.94, 15.31], [-0.74, 11.18, 15.51], [-1.48, 7.27, 16.15], [-4.44, 7.25, 16.21], [0.74, 3.34, 16.85], [2.96, 5.58, 17.05], [-0.0, 0.49, 18.01], [-2.22, 9.96, 18.21], [4.44, 6.06, 18.85], [1.48, 6.03, 18.91], [-3.7, 9.36, 19.56], [0.0, 4.37, 19.75], [3.01, 6.58, 20.62], [-0.86, 8.69, 21.24], [-1.45, 12.09, 21.7], [1.62, 4.84, 21.51], [-5.17, 7.99, 22.14], [-2.94, 10.52, 22.42], [0.2, 5.42, 23.22], [-1.96, 5.12, 24.97], [-1.48, 10.56, 24.57], [1.78, 4.07, 24.49], [1.13, 7.06, 25.65], [0.2, 2.18, 24.68], [0.01, 12.53, 7.54], [3.83, 7.49, 7.2], [-1.38, 3.82, 8.19], [1.36, 10.98, 8.26], [-3.6, 7.08, 8.63], [-0.04, 9.25, 8.96], [-2.97, 4.14, 9.88], [-0.71, 6.43, 10.13], [-1.49, 2.46, 10.75], [1.47, 9.65, 10.82], [0.78, 13.0, 11.47], [2.95, 8.01, 11.65], [0.0, 10.15, 12.61], [-2.22, 5.16, 12.8], [4.44, 8.49, 13.45], [1.48, 8.46, 13.51], [-3.7, 4.56, 14.15], [0.0, 14.02, 14.35], [2.96, 8.94, 15.31], [-0.74, 3.95, 15.51], [4.44, 7.27, 16.15], [1.48, 7.25, 16.21], [0.74, 10.57, 16.85], [-2.96, 5.58, 17.05], [-0.0, 7.72, 18.01], [-2.22, 2.73, 18.21], [-1.48, 6.06, 18.85], [-4.44, 6.03, 18.91], [2.22, 9.36, 19.56], [-0.0, 11.6, 19.75], [-3.01, 6.53, 20.66], [-0.76, 1.44, 20.82], [-1.48, 5.08, 21.48], [1.5, 11.94, 21.72], [0.84, 8.18, 22.39], [3.12, 10.42, 22.46], [0.1, 12.29, 23.6], [4.28, 7.22, 24.73], [-0.64, 3.29, 23.08], [1.47, 10.37, 24.55], [-4.11, 7.11, 24.75], [-1.29, 8.13, 24.59], [0.59, 4.73, 37.6], [-0.24, 2.66, 36.14], [1.88, 4.21, 34.82], [-0.25, 2.66, 33.45], [4.83, 7.82, 32.05], [1.02, 2.11, 30.79], [0.56, 4.53, 29.38], [-0.26, 2.61, 27.62], [1.93, 4.49, 26.43], [4.82, 7.83, 37.6], [3.99, 5.76, 36.14], [-5.74, 7.31, 34.82], [3.98, 5.76, 33.45], [-2.79, 10.92, 32.05], [-0.67, 12.48, 30.7], [4.85, 7.86, 29.34], [3.98, 5.66, 27.96], [0.07, 14.34, 26.72], [-2.79, 10.93, 37.6], [-3.63, 8.86, 36.14], [-1.51, 10.41, 34.82], [-3.63, 8.86, 33.45], [-4.48, 6.79, 32.05], [-2.33, 8.33, 30.77], [-2.85, 10.74, 29.32], [-3.65, 8.97, 27.29], [-1.43, 10.58, 26.57], [-1.95, 5.76, 37.6], [-2.78, 3.69, 36.14], [-0.66, 5.24, 34.82], [-2.79, 3.69, 33.45], [2.29, 8.86, 32.05], [-1.53, 3.18, 30.75], [-1.91, 5.78, 29.36], [-2.72, 3.65, 27.8], [-0.57, 5.34, 26.91], [2.28, 8.86, 37.6], [1.45, 6.79, 36.14], [3.57, 8.34, 34.82], [1.44, 6.79, 33.45], [0.6, 4.72, 32.05], [2.72, 6.26, 30.72], [2.32, 8.95, 29.41], [1.42, 6.77, 28.24], [3.46, 8.13, 26.84], [-4.49, 6.8, 37.6], [0.6, 11.95, 36.14], [-3.2, 6.28, 34.82], [0.6, 11.95, 33.45], [-0.25, 9.89, 32.05], [1.86, 11.48, 30.69], [-4.42, 6.94, 29.28], [0.67, 11.93, 27.81], [-3.18, 6.19, 26.82], [-0.26, 9.89, 37.6], [-1.09, 7.82, 36.14], [1.03, 9.37, 34.82], [-1.1, 7.82, 33.45], [-1.94, 5.76, 32.05], [0.17, 7.31, 30.73], [-0.25, 9.91, 29.36], [-1.18, 7.95, 27.78], [1.22, 9.65, 26.24]], "relaxed_positions_A": [[0.01, 5.3, 7.54], [-2.09, 7.49, 7.2], [-1.38, 11.05, 8.19], [1.36, 3.75, 8.26], [2.32, 7.08, 8.63], [-0.04, 2.02, 8.96], [2.95, 4.14, 9.88], [5.21, 6.43, 10.13], [-1.49, 9.69, 10.75], [1.47, 2.42, 10.82], [0.78, 5.77, 11.47], [-2.97, 8.01, 11.65], [0.0, 2.92, 12.61], [3.7, 5.16, 12.8], [-1.48, 8.49, 13.45], [-4.44, 8.46, 13.51], [2.22, 4.56, 14.15], [0.0, 6.79, 14.35], [-2.96, 8.94, 15.31], [-0.74, 11.18, 15.51], [-1.48, 7.27, 16.15], [-4.44, 7.25, 16.21], [0.74, 3.34, 16.85], [2.96, 5.58, 17.05], [0.0, 0.49, 18.01], [-2.22, 9.96, 18.21], [4.44, 6.06, 18.85], [1.48, 6.03, 18.91], [-3.7, 9.36, 19.56], [0.0, 4.37, 19.75], [3.03, 6.56, 20.67], [-1.02, 8.6, 21.53], [-1.42, 12.08, 21.73], [1.6, 4.78, 21.47], [-5.21, 8.02, 22.2], [-2.94, 10.5, 22.46], [0.23, 5.49, 23.16], [-1.86, 5.3, 25.0], [-1.45, 10.58, 24.67], [1.83, 4.16, 24.57], [1.37, 7.04, 25.86], [0.28, 2.32, 24.78], [0.01, 12.53, 7.54], [3.83, 7.49, 7.2], [-1.38, 3.82, 8.19], [1.36, 10.98, 8.26], [-3.6, 7.08, 8.63], [-0.04, 9.25, 8.96], [-2.97, 4.14, 9.88], [-0.71, 6.43, 10.13], [-1.49, 2.46, 10.75], [1.47, 9.65, 10.82], [0.78, 13.0, 11.47], [2.95, 8.01, 11.65], [0.0, 10.15, 12.61], [-2.22, 5.16, 12.8], [4.44, 8.49, 13.45], [1.48, 8.46, 13.51], [-3.7, 4.56, 14.15], [0.0, 14.02, 14.35], [2.96, 8.94, 15.31], [-0.74, 3.95, 15.51], [4.44, 7.27, 16.15], [1.48, 7.25, 16.21], [0.74, 10.57, 16.85], [-2.96, 5.58, 17.05], [0.0, 7.72, 18.01], [-2.22, 2.73, 18.21], [-1.48, 6.06, 18.85], [-4.44, 6.03, 18.91], [2.22, 9.36, 19.56], [0.0, 11.6, 19.75], [-2.98, 6.55, 20.72], [-0.71, 1.47, 20.82], [-1.45, 5.05, 21.46], [1.5, 11.95, 21.77], [1.9, 7.82, 22.87], [3.14, 10.39, 22.52], [0.14, 12.35, 23.61], [4.48, 7.28, 24.95], [-0.62, 3.32, 23.15], [1.32, 10.29, 24.7], [-4.03, 7.25, 24.8], [-0.61, 8.44, 24.37], [0.7, 4.82, 37.74], [-0.13, 2.75, 36.28], [1.98, 4.3, 34.96], [-0.14, 2.75, 33.59], [4.94, 7.91, 32.19], [1.13, 2.21, 30.88], [0.66, 4.67, 29.51], [-0.21, 2.73, 27.78], [2.02, 4.54, 26.54], [4.93, 7.92, 37.74], [4.1, 5.84, 36.28], [-5.63, 7.4, 34.96], [4.09, 5.85, 33.59], [-2.68, 11.01, 32.19], [-0.57, 12.56, 30.81], [4.97, 7.94, 29.49], [4.05, 5.76, 28.11], [0.2, 14.45, 26.86], [-2.68, 11.02, 37.74], [-3.52, 8.94, 36.28], [-1.4, 10.5, 34.96], [-3.52, 8.94, 33.59], [-4.37, 6.88, 32.19], [-2.25, 8.42, 30.85], [-2.73, 10.87, 29.48], [-3.62, 9.05, 27.61], [-1.41, 10.62, 26.7], [-1.84, 5.85, 37.74], [-2.67, 3.78, 36.28], [-0.55, 5.33, 34.96], [-2.68, 3.78, 33.59], [2.4, 8.94, 32.19], [-1.44, 3.28, 30.86], [-1.8, 5.9, 29.48], [-2.67, 3.78, 27.94], [-0.48, 5.39, 26.98], [2.39, 8.95, 37.74], [1.56, 6.88, 36.28], [3.68, 8.43, 34.96], [1.55, 6.88, 33.59], [0.71, 4.81, 32.19], [2.83, 6.33, 30.82], [2.43, 9.03, 29.54], [1.45, 6.91, 28.33], [3.56, 8.23, 26.98], [-4.38, 6.88, 37.74], [0.71, 12.04, 36.28], [-3.09, 6.36, 34.96], [0.71, 12.04, 33.59], [-0.14, 9.98, 32.19], [1.97, 11.56, 30.8], [-4.32, 6.97, 29.44], [0.73, 12.04, 27.93], [-3.08, 6.35, 26.86], [-0.15, 9.98, 37.74], [-0.98, 7.91, 36.28], [1.14, 9.46, 34.96], [-0.99, 7.91, 33.59], [-1.83, 5.85, 32.19], [0.28, 7.4, 30.87], [-0.14, 9.97, 29.47], [-1.1, 8.06, 27.8], [1.25, 9.7, 26.52]], "largest_force_eV_per_A": 0.043}, "notes_on_the_results": {"warnings": ["The joined cell has rearranged, moving an atom of S in LaOS by 2.7 Å, and another search could end elsewhere.", "The crystals have begun to react or mix, and the values include that. These atoms have lost at least half of their shortest bonds to their own crystal, and are bonded to the other: 3 S of LaOS (from S to Nb) and 1 S of LaOS (from S to Au)."]}, "run_times": ["structure search with the learned potential PET-MAD and D3 (147 atoms): 349 s on 16 vCPUs (AMD EPYC).", "r²SCAN+rVV10 potentials and edges of a bulk crystal in our DFT code (12 atoms): 8 s on 16 vCPUs (AMD EPYC).", "HSE06 band edges of a bulk crystal in our DFT code (12 atoms): 12 s on 16 vCPUs (AMD EPYC).", "r²SCAN+rVV10 relaxation of a slab in our DFT code, 5 runs (63 to 147 atoms): 34 to 764 s each on 16 vCPUs (Intel Xeon).", "r²SCAN+rVV10 single point of a slab in our DFT code, 5 runs (63 to 147 atoms): 48 to 954 s each on 16 vCPUs (Intel Xeon)."]}